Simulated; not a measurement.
{"formula": "FrGaSeS", "space_group": "P-1", "property": "band gap", "method": {"name": "HSE06, without phonons or spin–orbit coupling, but for the values that name the coupling", "program": "dft", "known_error": "In our tests on 150 semiconductors to which it gave 1 to 4 eV, HSE06 missed the measured gap by 0.3 eV on average, and was up to about 1 eV too narrow in ionic ones."}, "notes": ["The change that spin–orbit coupling makes to the gap is from HSE06 made self-consistent with it.", "In our tests on 16 gaps under 4 eV, HSE06 with the coupling was 0.2 eV narrower than measured on average, and it can be 1 eV narrower in an ionic crystal.", "The remaining notes are on the crystal's structure and ground state.", "Nearly all the compounds of Fr from which the hull is built are copies of like elements' compounds, so a missing competing phase is likelier than usual."], "values": {"band_gap_eV": 3.6, "gap_type": "direct", "valence_top_at": "Γ", "conduction_bottom_at": "Γ", "least_direct_gap_eV": 3.6, "band_gap_with_spin_orbit_eV": 3.54, "least_direct_gap_with_spin_orbit_eV": 3.54}, "structure": {"cell": {"a": 6.047, "b": 7.338, "c": 7.382, "alpha": 118.55, "beta": 105.81, "gamma": 98.01}, "sites": [["Fr", "2i", 0.2294, 0.1638, 0.371], ["Ga", "2i", 0.2447, 0.5011, 0.9971], ["Se", "2i", 0.4329, 0.2216, 0.9502], ["S", "2i", 0.1176, 0.6095, 0.2873]], "relaxed_in": "r²SCAN+rVV10", "starting_structure": "a guess, made by putting other elements into another crystal's structure, with its cell estimated from like compounds, by learned potentials and a fit to DFT's volumes"}, "ground_state": {"method": "r²SCAN+rVV10", "program": "dft", "energy_above_hull_meV_per_atom": 0, "band_gap_eV": 3.09, "band_gap_with_spin_orbit_eV": 3.07, "magnetic_order": "none"}, "run_times": {"this_property": ["HSE06 single point with band energies, 2 runs (8 atoms): 19 s (18 k-points, bands at 1 k-point) and 36 s (3×3×3 k-mesh, bands at 11 k-points) on 16 vCPUs (Intel Xeon).", "HSE06+SOC single point with band energies (8 atoms, 18 k-points, bands at 1 k-point): 3.7 min on 32 vCPUs (AMD EPYC).", "Together these used 2.2 vCPU-hours."]}}